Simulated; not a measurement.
{"material": "R-3m Ca₂AsI(0001) on P-3m1 CaMg₂As₂(0001)", "family": "junctions of semiconductors and insulators", "design": {"substrate": "CaMg2As2", "film": "Ca2AsI", "fit": 1}, "method": "One abrupt interface between two stoichiometric slabs in vacuum, at 0 K, with the film strained to the substrate. Indices are on the axes of each space group's standard setting. Each crystal was relaxed beforehand in r²SCAN+rVV10 in VASP. The learned potential PET-MAD ranked its faces and endings, and with D3 chose the arrangement, and but for magnetic metals and some other magnets set the film's thinning and inner displacements and each slab's far face, which DFT holds as they are. r²SCAN+rVV10 in our DFT code (PAW, 480 eV, dipole correction) relaxed up to 6 Å on each side of the interface, and the same atoms of each slab alone, for up to three pairs of endings. The values are those of the pair with the highest work of separation less the cost of its two cuts, which is the potential's less what the bare slabs gain in DFT. Band edges are those of the unstrained bulk crystals in HSE06, plus any spin–orbit shift from r²SCAN in VASP, lined up by the atoms' potentials in each slab's middle, and followed to the interface along any field there.", "check_against_measurements": {"summary": "The valence offsets were compared with published measurements on 103 pairs, whatever face was measured, and the conduction offsets on 40, many of them derived from measured gaps. They were 0.91 and 0.93 eV off (root mean square). Half of the valence offsets were within 0.38 eV, but 19 missed by over 1 eV, and the worst by 3.9 eV. Sorted afterwards, those with a face that is said to be made neutral by a partly filled plane, or with a warning of a field, did no better than predicting no change, and those with a gap of over 6 eV were about 1.2 eV off. The work and the dipole are unchecked. About a fifth of the library was added after this comparison: most of its magnets, ordered alloys and semimetals, every crystal of over 24 atoms, and those with Pr, Nd or a noble gas.", "properties": {"valence offset": {"bar": "missed, with a mean error in a change of 0.92 eV, against a bar of 0.35 and 1.76 for predicting no change", "least_change_taken_as_resolved": "0.95 eV"}, "conduction offset": {"bar": "missed, with a mean error in a change of 0.70 eV, against a bar of 0.35 and 1.42 for predicting no change", "least_change_taken_as_resolved": "0.95 eV"}}}, "known_limit": "Our DFT code often warns that a k-mesh, which is shifted off Γ, lacks the crystal's symmetry. For 107 bulk crystals with that warning, the HSE06 gaps were within 0.1 eV of VASP's. Its effect on the slabs is untested.", "warnings": ["Nothing tests how far the two crystals would react in time, or whether this interface could be grown. Other faces, endings or oxygen contents can give very different values."], "caution": "Some of these results are doubtful; see the notes after them.", "substrate": {"formula": "CaMg2As2", "space_group": "P-3m1", "lattice_lengths_A": [4.335, 4.335, 7.099], "face": "(0001)", "cells_in_the_ending": 1, "outer_planes_before_relaxing": "Mg, As at 0.8 Å, Ca at 2.6 Å", "on_the_relaxed_bare_face": "each element's outermost atom lies at a depth of 0.0 Å for Mg, 0.6 Å for As and 2.5 Å for Ca", "hse06_gap_eV": 1.84, "r2scan_rvv10_gap_without_spin_orbit_coupling_eV": 1.64, "spin_orbit_coupling_included": true, "bare_ionisation_energy_eV": 3.96, "bare_electron_affinity_eV": 2.12}, "film": {"formula": "Ca2AsI", "space_group": "R-3m", "lattice_lengths_A": [4.372, 4.372, 22.211], "face": "(0001)", "cells_in_the_ending": 2, "outer_planes_before_relaxing": "I, Ca₂ at 2.3 Å", "on_the_relaxed_bare_face": "each element's outermost atom lies at a depth of 0.0 Å for I, 2.0 Å for Ca and 3.5 Å for As", "note": "The lattice lengths are the unstrained crystal's, and the bare levels the strained film's.", "hse06_gap_eV": 2.1, "r2scan_rvv10_gap_without_spin_orbit_coupling_eV": 1.8, "spin_orbit_coupling_included": true, "bare_ionisation_energy_eV": 5.03, "bare_electron_affinity_eV": 2.93}, "fit": "2 cells of Ca₂AsI(0001) on 2 of CaMg₂As₂(0001), with [11-20] along [11-20], in 32.6 Å² and 54 atoms; the film is strained by −0.8% and −0.8% in the plane and +0.8% along its normal", "values": {"valence_offset_eV": -1.67, "conduction_offset_eV": -1.41, "work_of_separation_J_per_m2": 0.22, "shortest_distance_across_A": 3.04, "interface_dipole_eV": -0.59, "alignment": "staggered (type II), with the lower conduction edge in Ca₂AsI and the higher valence edge in CaMg₂As₂"}, "standard_errors": {}, "definitions": {"valence_offset_eV": "The film's valence edge less the substrate's.", "conduction_offset_eV": "The film's conduction edge less the substrate's.", "work_of_separation_J_per_m2": "The energy to part the interface into two relaxed slabs, with the film still strained.", "shortest_distance_across_A": "The shortest distance between an atom of the substrate and one of the film.", "interface_dipole_eV": "How far joining raises the film's levels against the substrate's, from where a common vacuum level puts them."}, "search": ["the learned potential PET-MAD, with D3's dispersion, relaxed 32 placings, and has a work of separation of 0.27 J/m² for this one", "CaMg₂As₂ ends, before relaxing and in one cell of its face, in Mg, As at 0.8 Å, Ca at 2.6 Å", "Ca₂AsI(0001) is made neutral by a partly filled outer plane, and ends, before relaxing and in 2 cells of its face, in I, Ca₂ at 2.3 Å"], "other_endings": [], "bonding": "shortest distance across 3.04 Å (I–Mg, the film's atom first); contacts within 1.17 times their covalent radii and 0.7 Å of both atoms' shortest: I–Mg 3.1 per nm² at 3.04 Å", "structure": {"cell_A": [[4.335, 0.0, 0.0], [0.0, 7.509, 0.0], [0.0, 0.0, 57.6]], "symbols": "Mg As Ca As Mg Mg As Ca As Mg Mg As Ca As Mg Mg As Ca As Mg Mg As Ca As Mg Mg As Ca As Mg I Ca Ca As As Ca Ca I I Ca Ca As As Ca Ca I I Ca Ca As As Ca Ca I", "substrate_atoms": 30, "positions_from_the_learned_potential_A": [[2.16, 1.26, 6.72], [4.33, 2.51, 7.34], [0.0, 0.0, 9.17], [2.17, 1.25, 10.92], [4.34, 2.5, 11.74], [2.17, 1.25, 13.64], [4.34, 2.5, 14.46], [0.0, 0.0, 16.24], [2.17, 1.25, 18.02], [4.34, 2.5, 18.84], [2.17, 1.25, 20.74], [4.34, 2.5, 21.54], [0.0, 0.01, 23.32], [2.17, 1.25, 25.1], [4.33, 2.49, 25.86], [4.33, 5.01, 6.72], [2.17, 6.26, 7.34], [2.17, 3.76, 9.17], [0.0, 5.01, 10.92], [2.17, 6.26, 11.74], [0.0, 5.01, 13.64], [2.17, 6.26, 14.46], [2.17, 3.75, 16.24], [0.0, 5.01, 18.02], [2.17, 6.26, 18.84], [0.0, 5.01, 20.74], [2.17, 6.26, 21.54], [2.17, 3.73, 23.33], [4.33, 4.99, 25.11], [2.17, 6.25, 25.73], [0.02, 2.82, 50.88], [0.03, 5.05, 48.67], [2.19, 1.6, 48.85], [2.2, 3.94, 47.17], [0.03, 0.18, 47.42], [2.19, 6.5, 45.88], [0.03, 2.62, 45.81], [2.19, 1.44, 43.59], [0.03, 5.19, 43.59], [2.2, 3.94, 41.31], [0.03, 0.18, 41.31], [0.03, 2.69, 39.86], [2.2, 6.44, 39.86], [0.03, 5.19, 38.4], [2.2, 1.44, 38.4], [0.03, 0.19, 36.13], [2.19, 3.94, 36.13], [0.02, 2.75, 33.94], [2.19, 6.4, 33.88], [2.19, 1.44, 32.54], [0.02, 5.2, 32.32], [2.19, 3.82, 30.93], [0.02, 0.3, 31.09], [0.02, 2.56, 28.86]], "relaxed_positions_A": [[2.16, 1.26, 6.72], [4.33, 2.51, 7.34], [0.0, 0.0, 9.17], [2.17, 1.25, 10.92], [4.34, 2.5, 11.74], [2.17, 1.25, 13.64], [4.34, 2.5, 14.46], [0.0, 0.0, 16.24], [2.17, 1.25, 18.02], [4.34, 2.5, 18.84], [2.17, 1.25, 20.74], [4.34, 2.51, 21.56], [0.0, 0.02, 23.32], [2.17, 1.26, 25.13], [4.34, 2.49, 25.85], [4.33, 5.01, 6.72], [2.17, 6.26, 7.34], [2.17, 3.76, 9.17], [0.0, 5.01, 10.92], [2.17, 6.26, 11.74], [0.0, 5.01, 13.64], [2.17, 6.26, 14.46], [2.17, 3.75, 16.24], [0.0, 5.01, 18.02], [2.17, 6.26, 18.84], [0.0, 5.01, 20.74], [2.17, 6.26, 21.56], [2.17, 3.75, 23.34], [4.34, 5.01, 25.19], [2.17, 6.28, 25.75], [0.02, 2.82, 50.89], [0.03, 5.05, 48.67], [2.19, 1.6, 48.86], [2.19, 3.94, 47.17], [0.03, 0.18, 47.43], [2.19, 6.5, 45.89], [0.03, 2.62, 45.81], [2.19, 1.44, 43.59], [0.02, 5.19, 43.59], [2.19, 3.94, 41.32], [0.03, 0.18, 41.32], [0.03, 2.69, 39.87], [2.19, 6.44, 39.87], [0.03, 5.19, 38.41], [2.19, 1.44, 38.41], [0.02, 0.19, 36.14], [2.19, 3.94, 36.14], [0.02, 2.73, 33.9], [2.19, 6.39, 33.84], [2.19, 1.43, 32.53], [0.02, 5.19, 32.32], [2.19, 3.81, 30.89], [0.02, 0.29, 31.06], [0.02, 2.55, 28.89]], "largest_force_eV_per_A": 0.026}, "notes_on_the_results": {"warnings": ["Ca₂AsI's bare levels, and so the dipole, are those of its partly filled plane, and may be far from a real surface's. So may the line-up, where the crystals hardly bond."]}, "run_times": ["structure search with the learned potential PET-MAD and D3 (54 atoms): 107 s on 16 vCPUs (AMD EPYC).", "r²SCAN+rVV10 potentials and edges of a bulk crystal in our DFT code, 2 runs (4 to 5 atoms): 8 s each on 16 vCPUs (AMD EPYC).", "HSE06 band edges of a bulk crystal in our DFT code, 2 runs (4 to 5 atoms): 8 to 9 s each on 16 vCPUs (AMD EPYC).", "r²SCAN+rVV10 relaxation of a slab in our DFT code, 3 runs (24 to 54 atoms): 35 to 124 s each on 16 vCPUs (Intel Xeon).", "r²SCAN+rVV10 single point of a slab in our DFT code, 3 runs (24 to 54 atoms): 39 to 93 s each on 16 vCPUs (Intel Xeon)."]}